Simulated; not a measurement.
{"formula": "TiRh", "space_group": "Cmcm", "property": "orbital make-up of the electronic states", "method": {"name": "r²SCAN, with Löwdin's projections of the states", "program": "our DFT code", "known_error": "In our tests on 61 crystals, our DFT code and VASP agreed within 0.05 eV on a centre and 1 point on a share nine times in ten, but another choice of orbitals often changes a share by 10 to 60% of itself, and typically moves a centre by 0.1 eV, or by 0.3 for an early metal's d and 0.7 for a metal's p."}, "notes": ["Our DFT code projects the states on free atoms' orbitals, made orthogonal by Löwdin's method, and our own script averages over energy, so counts and shares are approximate.", "A shell's centre is the mean energy of the middle 80% of its filled states, over all its element's atoms, and its marks are the means around their 10% and 90% points. Its count includes its share of the bonds, so a formally empty shell has one too.", "Energies are from the Fermi level, and states are counted down to −12 eV, or −17 for Ti 3d. A shell may have gaps between its marks, so its centre is a mean and needn't be a level. Weight in a distant band can pull a mark far out, and the centre too.", "Densities of states are of both spins, and are converged to about 5%, except beside narrow peaks and in dips. Those at the Fermi level are averaged over about 0.1 eV, so beside a steep edge they take in its tail.", "The rest of the states lies in shells that aren't named, such as most elements' outer s, or in no orbital, as between the atoms. Most metals' empty p shells aren't projected on, so their neighbours' counts and shares take in part of that weight."], "caution": "The crystal's structure or ground state is in some doubt; see the notes after the results.", "values": {"filled_shells": {"Ti 3d": {"electrons_per_atom": 2.8, "centre_eV": -2.7, "lower_mark_eV": -4.9, "upper_mark_eV": -0.5}, "Rh 4d": {"electrons_per_atom": 8.3, "centre_eV": -3.56, "lower_mark_eV": -5.0, "upper_mark_eV": -2.0}}, "states_at_the_fermi_level_per_eV_per_atom": 0.49, "mean_states_per_eV_per_atom_in_ranges_from_the_fermi_level": {"−1.5 to 0 eV": 0.52, "−0.3 to 0 eV": 0.36, "0 to 0.3 eV": 0.76, "0 to 1.5 eV": 1.54}, "shares_at_the_fermi_level_percent": {"Ti 3d": 60, "Rh 4d": 27, "the rest": 13}, "states_at_the_fermi_level_per_eV_per_atom_of_its_element": {"Ti 3d": 0.59, "Rh 4d": 0.26}}, "structure": {"cell": {"a": 3.026, "b": 18.694, "c": 4.264}, "sites": [["Ti", "4c", 0, 0.0603, 0.25], ["Ti", "4c", 0, 0.8035, 0.25], ["Rh", "4c", 0, 0.4425, 0.25], ["Rh", "4c", 0, 0.6692, 0.25]], "relaxed_in": "r²SCAN", "starting_structure": "a guess, made by putting other elements into another crystal's structure, and relaxing or resizing it with learned potentials"}, "ground_state": {"method": "r²SCAN", "program": "our DFT code", "energy_above_hull_meV_per_atom": 0, "magnetic_order": "none"}, "notes_on_the_results": {"notes": ["Within 1.5 eV of the Fermi level the density of states, per eV and atom and averaged over about 0.1 eV, is highest (1.93) at +0.80 eV. Within 1.5 eV of the Fermi level it is lowest (0.33) at −0.25 eV.", "The remaining notes are on the crystal's structure and ground state.", "Learned potentials relaxed some other structures of this formula and put them higher, and DFT didn't calculate them, so one may still be lower."]}, "run_times": {"this_property": ["Our DFT code, r²SCAN single point with density of states (8 atoms, 1,152 k-points, 7,744-point k-mesh for the density of states): 40 s on 16 vCPUs (AMD EPYC)."]}}